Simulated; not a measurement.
{"formula": "Dy6SeO12", "space_group": "R-3", "property": "effective masses", "method": {"name": "r²SCAN without spin–orbit coupling or phonons, as the bare bands' conductivity masses, averaged over each edge's carriers at 300 K", "program": "Our DFT code and BoltzTraP2 26.3.1"}, "notes": ["A carrier's mass is the harmonic mean over directions.", "The distance to the next band is the least at one k-point, among the states within 0.1 eV of the edge.", "Real 4f levels, which are left out, can lie within the gap, and then take the place of a band edge.", "Coordinates of k are in the reciprocal axes of the conventional cell.", "The remaining notes are on the crystal's structure and ground state.", "Dy is calculated as trivalent, with its 4f electrons held in the core, so their moment and levels are left out. Its PAW file is pslibrary's, regenerated with an added f projector that was set by agreement with VASP.", "The gap in r²SCAN is usually too narrow, but the 4f levels that are left out, above all Pr's and Tb's, can really lie inside a wide gap, and make the real one narrower still."], "caution": "Some of these results are doubtful; see the notes after them.", "structure": {"cell": {"a": 9.656, "c": 9.272}, "sites": [["Dy", "18f", 0.0454, 0.256, 0.6448], ["Se", "3a", 0, 0, 0], ["O", "18f", 0.0348, 0.2264, 0.4034], ["O", "18f", 0.0434, 0.1775, 0.8923]], "relaxed_in": "r²SCAN", "starting_structure": "a guess, made by putting other elements into another crystal's structure, and relaxing or resizing it with learned potentials"}, "values": {"electron_mass_mₑ": 1.0, "electron_masses_by_direction_mₑ": {"in the ab plane": 0.9, "along c": 1.4}, "electron_density_of_states_mass_mₑ": 0.96, "effective_density_of_conduction_states_at_300_K_per_cm3": 2.4e+19, "conduction_bottom_at": "Γ", "distance_to_the_next_conduction_band_eV": 2.76, "hole_mass_mₑ": 3.7, "hole_masses_by_direction_mₑ": {"in the ab plane": 2.9, "along c": 8.1}, "hole_density_of_states_mass_mₑ": 10, "effective_density_of_valence_states_at_300_K_per_cm3": 8.4e+20, "valence_top_at": "near k = (0.44, −0.41, 0.22)", "distance_to_the_next_valence_band_eV": 0.0}, "ground_state": {"method": "r²SCAN", "program": "our DFT code", "energy_above_hull_meV_per_atom": 7, "magnetic_order_without_4f_moments": "none"}, "notes_on_the_results": {"on_the_method": {"known_error": "We have no test on bands as narrow as its holes', whose masses depend strongly on the functional, and whose real carriers often hop as small polarons."}}, "run_times": {"this_property": ["Our DFT code, r²SCAN single point with band energies, 5 runs (19 atoms, 54 k-points): from 7 s (bands at 272 k-points) to 25 s (bands at 320 k-points) on 16 vCPUs, summing to 56 s.", "Our DFT code, r²SCAN single point with band energies (19 atoms, 54 k-points, bands at 1 k-point): 21 s on 4 vCPUs (Intel Xeon).", "BoltzTraP2, band interpolation and Boltzmann transport (19 atoms, 7 bands, 576 irreducible k-points): 5 s on 4 vCPUs (Intel Xeon).", "Together these used 17 vCPU-minutes."]}}